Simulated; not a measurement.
{"property": "migration barrier, by several methods", "host": "GaSb", "host_structure": "zinc-blende", "defect": "interstitial F", "charge": -1, "unpaired_electrons": 0, "definition": "The highest point of the lowest path that was found on which the guest can travel without end in at least one direction, counted from the defect's lowest form (a form is a relaxed local minimum), at a fixed charge and spin. As for diffusion in equilibrium, the path needn't pass through that form, though a guest that starts there has to get out of it first. The guest may take a host atom's site while that atom stays beside it (within 3.3 Å for the lowest form, unless the path has a lower one, and about 4.7 Å on the way, or 0.3 Å more in the larger cell). It leaves out the energy to form the defect, and any trapping at others. That path is r²SCAN's, for travel in all three dimensions. A rough first look in r²SCAN tried the charges +1 and −1. This one was taken as the lowest of those over part of the gap. It needn't be the stable one at a given Fermi level.", "in_every_method": "The structures are r²SCAN's, in fixed supercells on the host's r²SCAN lattice, and the other methods' values are at those. A method shares the doubts of those that it builds on. There is no zero-point, thermal or spin–orbit term, and the two functionals have no added dispersion term. The values are for supercells with no spin polarisation, and a state with opposite moments on two parts of the defect can be lower. A charged cell has a uniform background, and no correction, which would nearly cancel in a barrier.", "check_against_measurements": "The measured barriers were of guests and vacancies, mostly in silicon, all under 2.1 eV, and none of a halogen. RPA+ and CCSD(T) came no nearer than r²SCAN. The search can miss a lower form or path, which no later method would mend, and a measured barrier can include trapping or be along a harder direction.", "methods": [{"method": "r²SCAN", "program": "dft", "how": "Plane-wave PAW DFT, on the host's r²SCAN lattice, with the supercell fixed and all atoms free. Forms were relaxed from many starts and joined by climbing-image elastic bands, in r²SCAN at 420 eV, in 64 sites with 2×2×2 k-points. The search then went on from its low forms and hops in 128 sites with one mean-value k-point. In all it took 51 relaxations and 21 bands in r²SCAN. r²SCAN's barrier is from single points on the deciding structures, at 520 eV with 2×2×2 k-points. Those runs were made earlier, and aren't among the times below.", "known_error": "It missed 20 measured barriers in covalent semiconductors by 0.11 eV on average (at worst 0.75 too low).", "barrier_eV": 0.68}, {"method": "HSE06", "program": "dft", "how": "r²SCAN's value, plus the change from r²SCAN to HSE06 in self-consistent single points, in 64 sites at 520 eV with 2×2×2 k-points.", "known_error": "It missed 20 measured barriers in covalent semiconductors by 0.14 eV on average (at worst 0.76 too low).", "barrier_eV": 0.67}, {"method": "RPA+ on r²SCAN's orbitals", "program": "dft", "how": "r²SCAN's value, plus the change from r²SCAN to exact exchange with random-phase correlation and a local short-range correction, evaluated once on r²SCAN's orbitals. That is for the whole cell of 64 sites at 500 eV, without the cores' correlation, at the one k-point (½, ½, 0).", "known_error": "It missed 19 measured barriers in covalent semiconductors by 0.11 eV on average (at worst 0.78 too low). Another k-point moved its change by up to 0.24 eV in a test with a small gap, and by 0.03 or less in four others.", "barrier_eV": 0.72, "each_run_with_its_scf": ["49.0 minutes on 32 vCPUs, with 29 GiB", "39.2 minutes on 32 vCPUs, with 29 GiB"]}, {"method": "RPA+ on HSE06's orbitals", "program": "dft", "how": "HSE06's value, plus the change from HSE06 to exact exchange with random-phase correlation and a local short-range correction, evaluated once on HSE06's orbitals. That is for the whole cell of 64 sites at 500 eV, without the cores' correlation, at the one k-point (½, ½, 0).", "known_error": "It missed 20 measured barriers in covalent semiconductors by 0.11 eV on average (at worst 0.77 too low). Other k-points moved its change by up to 0.05 eV in five hops in Si and Ge.", "barrier_eV": 0.73, "each_run_with_its_scf": ["53.0 minutes on 32 vCPUs, with 37 GiB", "51.7 minutes on 32 vCPUs, with 37 GiB"]}, {"method": "CCSD(T) embedded in RPA+", "program": "dft", "how": "The value in RPA+ on HSE06's orbitals, plus the change when coupled cluster with singles, doubles and perturbative triples replaces it for 92 electrons on and around 1 F, 3 Ga and 3 Sb, in the same cell and at the same k-point. It keeps about 8 to 11 virtual natural orbitals for each occupied one, with an MP2 correction for more. The rest of the crystal stays in RPA+.", "known_error": "It missed 20 measured barriers in covalent semiconductors by 0.11 eV on average (at worst 0.73 too low). A larger region or more virtual orbitals moved it by up to 0.03 eV in five simple closed-shell hops.", "doubts": ["Some of these results are doubtful; see the notes after them."], "barrier_eV": 0.69, "each_run_with_its_scf_and_rpa": ["190.3 minutes on 60 vCPUs, with 76 GiB", "198.2 minutes on 60 vCPUs, with 75 GiB"], "notes_on_the_results": {"doubts": ["The region's orbitals weren't clearly set apart from the rest in both structures, so the two regions may not be alike."]}}], "warnings_in_those_runs": {"correlation_precision": "With these settings, the correlated method runs partly below double precision."}, "structures": {"about": "r²SCAN's places in the smaller cell, in Å, of the atoms near the change, at the minimum and then at the saddle, where like atoms are paired by nearness. The saddle needn't lie beside the minimum, so the arrows needn't show a single hop, and an atom's periodic image may be nearer to the guest than the place that is shown. A star marks CCSD(T)'s region.", "unit_cell_ang": [[6.132, 0.0, 0.0], [0.0, 6.132, 0.0], [0.0, 0.0, 6.132]], "supercell_ang": [[0.0, 0.0, 12.265], [12.265, 0.0, 0.0], [0.0, 12.265, 0.0]], "atoms": ["F* 0.00 0.00 0.00 → 0.79 -1.00 -0.82", "Ga* 1.15 1.18 -1.17 → 1.41 1.36 -1.44", "Ga* -1.63 -1.60 -1.44 → -1.58 -1.62 -1.44", "Ga* 1.41 -1.58 1.59 → 1.41 -1.62 1.55", "Sb* -0.15 -0.12 -3.07 → -0.18 -0.03 -3.06", "Sb* -0.12 -3.16 0.08 → -0.18 -3.23 0.15", "Sb* 3.05 -0.12 0.12 → 3.03 -0.03 0.15", "Ga -1.63 1.45 1.61 → -1.65 1.44 1.62", "Sb -0.15 3.07 0.12 → -0.11 2.95 0.08", "Sb -0.11 -0.08 3.17 → -0.11 -0.10 3.14", "Sb -3.19 -0.08 0.09 → -3.16 -0.10 0.08"]}, "run_times": ["r²SCAN single point, in the DFT code, 2 runs (65 atoms): 35 s each on 16 vCPUs (AMD EPYC).", "HSE06 single point, in the DFT code, 2 runs (65 atoms): 249 to 254 s each on 16 vCPUs (AMD EPYC).", "RPA+ single point on r²SCAN's orbitals, in the DFT code, 2 runs (65 atoms): 2,356 to 2,941 s each on 32 vCPUs (AMD EPYC).", "RPA+ single point on HSE06's orbitals, in the DFT code, 2 runs (65 atoms): 3,106 to 3,179 s each on 32 vCPUs (AMD EPYC).", "CCSD(T) within RPA+ single point on HSE06's orbitals, in the DFT code, 2 runs (65 atoms): 11,419 to 11,895 s each on 60 vCPUs (Intel Xeon)."]}